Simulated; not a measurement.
{"formula": "Cu3InSe4", "space_group": "I-42m", "property": "plasma frequency and Fermi velocity", "method": {"name": "r²SCAN", "program": "The DFT code and BoltzTraP2 26.3.1", "known_error": "In our tests on 28 metals, its plasma frequencies missed the measured ones by 13% in the median and were mostly too high, most of all in the magnets Fe and FeSn, at 1.7 and 2.6 times the measured."}, "notes": ["BoltzTraP2 interpolated the bands from 114 irreducible k-points. The sums over the Fermi surface are at 300 K, without spin–orbit coupling. The plasma frequency is Drude's, unscreened. All electrons are taken to have one mean free path λ, which isn't calculated. Correlations that make electrons heavier are left out."], "values": {"plasma_frequency_eV": 3.55, "rms_fermi_velocity_1e5_m_per_s": 3.78, "resistivity_times_mean_free_path_1e-16_ohm_m2": 16.5, "lowest_plasma_frequency_eV": 3.4, "highest_plasma_frequency_eV": 3.83, "resistivity_times_mean_free_path_along_best_axis_1e-16_ohm_m2": 14.3, "resistivity_times_mean_free_path_along_worst_axis_1e-16_ohm_m2": 17.9}, "structure": {"cell": {"a": 5.639, "c": 11.193}, "sites": [["Cu", "2a", 0, 0, 0], ["Cu", "4d", 0, 0.5, 0.25], ["In", "2b", 0, 0, 0.5], ["Se", "8i", 0.232, 0.232, 0.1335]], "relaxed_in": "r²SCAN", "starting_structure": "a guess, made by putting other elements into another crystal's structure, and relaxing or resizing it with learned potentials"}, "ground_state": {"method": "r²SCAN", "program": "dft", "energy_above_hull_meV_per_atom": 2, "magnetic_order": "none"}, "notes_on_the_results": {"notes": ["The plasma frequency is 3.40 eV in the ab plane and 3.83 along c, with a root mean square of 3.55. On their own k-mesh, these sums have 0.75 states per eV and atom at the Fermi level.", "The resistivity times λ is 17.9 × 10⁻¹⁶ Ω m² in the ab plane and 14.3 along c, with a harmonic mean of 16.5.", "The remaining notes are on the crystal's structure and ground state.", "An estimate puts this formula's other structure higher. It rests on a stored DFT result in the DFT code's r²SCAN+rVV10, shifted by a fit to the scale of the DFT code's r²SCAN. Only the shift depends on a structure that a learned potential relaxed."]}, "run_times": {"this_property": ["r²SCAN single point with band energies, 2 runs (8 atoms, 245 k-points): 26 s (bands at 50 k-points) and 33 s (bands at 114 k-points) on 4 vCPUs (AMD EPYC).", "r²SCAN single point with band energies (8 atoms, 245 k-points, bands at 320 k-points): 21 s on 16 vCPUs (AMD EPYC).", "BoltzTraP2, band interpolation and Boltzmann transport, 2 runs (8 atoms, 4 bands): 3 s (50 irreducible k-points) and 3 s (114 irreducible k-points) on 4 vCPUs (Intel Xeon).", "Together these used 9.9 vCPU-minutes."]}}